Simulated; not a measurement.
{"formula": "Sc3IrZn3Ge2", "space_group": "P-62m", "property": "plasma frequency and Fermi velocity", "method": {"name": "r²SCAN", "program": "The DFT code and BoltzTraP2 26.3.1", "known_error": "In our tests on 28 metals, its plasma frequencies missed the measured ones by 13% in the median and were mostly too high, most of all in the magnets Fe and FeSn, at 1.7 and 2.6 times the measured."}, "notes": ["BoltzTraP2 interpolated the bands from 126 irreducible k-points. The sums over the Fermi surface are at 300 K, without spin–orbit coupling. The plasma frequency is Drude's, unscreened. All electrons are taken to have one mean free path λ, which isn't calculated. Correlations that make electrons heavier are left out."], "values": {"plasma_frequency_eV": 3.13, "rms_fermi_velocity_1e5_m_per_s": 3.65, "resistivity_times_mean_free_path_1e-16_ohm_m2": 20.2, "lowest_plasma_frequency_eV": 3.1, "highest_plasma_frequency_eV": 3.18, "resistivity_times_mean_free_path_along_best_axis_1e-16_ohm_m2": 19.8, "resistivity_times_mean_free_path_along_worst_axis_1e-16_ohm_m2": 20.4}, "structure": {"cell": {"a": 6.646, "c": 4.047}, "sites": [["Sc", "3f", 0.4088, 0, 0], ["Ir", "1a", 0, 0, 0], ["Zn", "3g", 0.7581, 0, 0.5], ["Ge", "2d", "1/3", "2/3", 0.5]], "relaxed_in": "r²SCAN", "starting_structure": "a guess, made by putting other elements into another crystal's structure, and relaxing or resizing it with learned potentials"}, "ground_state": {"method": "r²SCAN", "program": "dft", "energy_above_hull_meV_per_atom": 0, "magnetic_order": "none"}, "notes_on_the_results": {"notes": ["The plasma frequency is 3.10 eV in the ab plane and 3.18 along c, with a root mean square of 3.13. On their own k-mesh, these sums have 0.48 states per eV and atom at the Fermi level.", "The resistivity times λ is 20.4 × 10⁻¹⁶ Ω m² in the ab plane and 19.8 along c, with a harmonic mean of 20.2."]}, "run_times": {"this_property": ["r²SCAN single point with band energies, 2 runs (9 atoms, 360 k-points): 21 s (bands at 56 k-points) and 35 s (bands at 126 k-points) on 4 vCPUs (AMD EPYC).", "r²SCAN single point with band energies (9 atoms, 360 k-points, bands at 320 k-points): 19 s on 16 vCPUs (AMD EPYC).", "BoltzTraP2, band interpolation and Boltzmann transport, 2 runs (9 atoms, 5 bands): 5 s (56 irreducible k-points) and 5 s (126 irreducible k-points) on 4 vCPUs (AMD EPYC).", "Together these used 9.5 vCPU-minutes."]}}